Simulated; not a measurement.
{"material": "amorphous Si₇₃Y₂₇ oxynitride with 25% N", "family": "silicate, aluminate and oxynitride glasses", "design": {"Al": 0, "Mg": 0, "Sr": 0, "La": 0, "Y": 27, "Sc": 0, "Ta": 0, "Ti": 0, "nitrogen": 25}, "nominal_atomic_percent": {"Si": 27.47, "Y": 10.16, "O": 46.78, "N": 15.59}, "method": "One small cell of this glass, which a learned potential quenched from the melt. r²SCAN in the DFT code relaxed the atoms without spin, in a cell whose volume the potential had set, and HSE06 was run on the result. A gap lies between a cell's highest filled and lowest empty levels at Γ, so tail and defect states count. The formation energy is from the elements' crystals and O₂ and N₂ molecules, with no correction. The quench is many orders of magnitude faster than any real melt's, and the glass has no hydrogen or pores, so a deposited film may be denser or lighter. This composition may crystallise, unmix or lose nitrogen when it is really melted.", "check_against_measurements": "None of these values has been checked against measurements.", "atoms_in_the_cell": {"N": 12, "O": 36, "Si": 21, "Y": 8}, "shows_crystalline_order": false, "formation_energy_ev_per_atom": -2.657, "r2scan_gap_ev": 3.972, "hse06_gap_ev": 4.908, "relaxation": {"converged": true, "steps": 6, "energy_change_ev": -0.106, "largest_force_left_ev_per_angstrom": 0.044}, "structure_from_the_learned_potential": {"cubic_cell_side_angstrom": 10.051, "positions_angstrom": {"N": [[5.08, 5.77, 7.519], [6.413, 2.793, 4.126], [1.264, 7.604, 3.62], [4.729, 5.089, 0.226], [3.773, 4.101, 5.45], [9.577, 9.568, 7.495], [1.898, 2.093, 6.046], [7.987, 2.769, 0.102], [9.082, 8.317, 5.15], [9.92, 5.025, 0.687], [5.624, 5.368, 4.554], [6.901, 8.741, 6.968]], "O": [[7.987, 5.11, 3.644], [5.821, 7.564, 9.74], [2.35, 4.243, 0.945], [3.71, 8.653, 2.868], [5.232, 0.521, 3.045], [4.372, 3.736, 2.648], [1.097, 4.301, 3.3], [1.058, 7.209, 6.523], [7.398, 5.49, 9.863], [0.452, 2.507, 1.65], [5.654, 1.31, 9.638], [7.814, 9.631, 9.607], [3.746, 10.04, 5.264], [3.406, 3.642, 8.115], [2.25, 9.916, 7.459], [3.838, 9.257, 9.762], [3.616, 6.918, 5.736], [9.113, 4.4, 8.361], [6.083, 3.559, 8.354], [9.094, 7.004, 7.84], [7.173, 0.24, 4.755], [0.455, 1.686, 8.673], [2.732, 1.125, 3.11], [9.925, 9.957, 2.882], [6.317, 6.457, 2.062], [2.065, 7.611, 1.072], [1.104, 9.946, 5.046], [6.741, 7.688, 4.29], [9.076, 2.674, 4.652], [7.883, 4.227, 6.12], [7.598, 1.406, 7.78], [1.363, 4.489, 6.786], [3.348, 6.064, 2.624], [2.557, 7.331, 8.686], [1.131, 9.463, 9.733], [7.437, 0.853, 2.154]], "Si": [[7.429, 8.784, 5.312], [0.263, 8.884, 4.046], [2.453, 8.473, 9.845], [6.746, 6.212, 3.613], [7.835, 3.732, 4.581], [4.995, 3.812, 4.143], [6.063, 6.186, 0.479], [6.67, 1.169, 3.526], [2.556, 7.525, 2.588], [8.631, 4.301, 9.969], [4.572, 5.644, 5.878], [2.668, 3.462, 6.633], [3.785, 0.065, 3.593], [4.737, 4.469, 8.618], [3.701, 4.794, 1.6], [0.852, 0.185, 8.316], [6.811, 2.241, 9.065], [0.856, 4.102, 1.671], [2.329, 0.481, 5.947], [7.888, 9.77, 7.977], [9.748, 8.022, 6.714]], "Y": [[0.873, 1.934, 3.71], [0.871, 5.848, 8.563], [4.514, 8.065, 7.761], [9.545, 2.74, 6.977], [7.411, 5.723, 7.558], [9.235, 0.907, 0.893], [1.732, 5.854, 4.894], [5.81, 9.648, 0.753]]}}, "structure_relaxed_by_dft": {"cubic_cell_side_angstrom": 10.051, "positions_angstrom": {"N": [[5.089, 5.751, 7.531], [6.405, 2.801, 4.125], [1.302, 7.625, 3.622], [4.729, 5.088, 0.238], [3.774, 4.098, 5.468], [9.583, 9.575, 7.484], [1.902, 2.089, 6.038], [7.988, 2.742, 0.105], [9.091, 8.312, 5.138], [9.938, 5.001, 0.666], [5.62, 5.372, 4.57], [6.927, 8.732, 6.956]], "O": [[7.982, 5.129, 3.654], [5.852, 7.547, 9.737], [2.348, 4.223, 0.951], [3.751, 8.655, 2.838], [5.235, 0.535, 3.063], [4.35, 3.752, 2.669], [1.109, 4.311, 3.294], [1.065, 7.204, 6.5], [7.392, 5.456, 9.882], [0.419, 2.508, 1.661], [5.637, 1.292, 9.614], [7.809, 9.636, 9.6], [3.722, 10.015, 5.249], [3.396, 3.646, 8.129], [2.247, 9.914, 7.453], [3.862, 9.238, 9.745], [3.644, 6.923, 5.755], [9.087, 4.406, 8.364], [6.074, 3.539, 8.368], [9.118, 7.017, 7.843], [7.207, 0.248, 4.738], [0.412, 1.693, 8.686], [2.723, 1.094, 3.081], [9.918, 9.95, 2.873], [6.311, 6.456, 2.069], [2.049, 7.658, 1.075], [1.092, 9.96, 5.039], [6.739, 7.694, 4.294], [9.052, 2.686, 4.647], [7.871, 4.252, 6.122], [7.603, 1.408, 7.778], [1.357, 4.476, 6.789], [3.333, 6.08, 2.61], [2.545, 7.329, 8.699], [1.146, 9.493, 9.719], [7.423, 0.847, 2.137]], "Si": [[7.445, 8.794, 5.3], [0.276, 8.889, 4.028], [2.455, 8.492, 9.834], [6.733, 6.216, 3.625], [7.82, 3.746, 4.588], [4.988, 3.822, 4.155], [6.074, 6.172, 0.488], [6.674, 1.175, 3.521], [2.576, 7.552, 2.573], [8.633, 4.269, 9.985], [4.571, 5.626, 5.895], [2.662, 3.45, 6.64], [3.781, 0.058, 3.583], [4.735, 4.456, 8.631], [3.69, 4.795, 1.604], [0.853, 0.211, 8.305], [6.807, 2.227, 9.077], [0.856, 4.093, 1.676], [2.318, 0.47, 5.941], [7.897, 9.778, 7.972], [9.76, 8.023, 6.704]], "Y": [[0.878, 1.937, 3.708], [0.858, 5.833, 8.575], [4.507, 8.022, 7.792], [9.508, 2.751, 6.961], [7.425, 5.743, 7.591], [9.245, 0.902, 0.882], [1.736, 5.866, 4.88], [5.834, 9.674, 0.769]]}}, "run_times": ["a learned potential's quench at 7 K/ps in LAMMPS, 4 melts to a run, 4 runs (399 to 401 atoms): 4,854 to 5,860 s each on 4 vCPUs (AMD EPYC).", "a learned potential's quench of 6 small cells in LAMMPS (77 atoms): 257 s on 4 vCPUs (AMD EPYC).", "r²SCAN relaxation, 6 runs (77 to 80 atoms): 27 to 76 s each on 16 vCPUs (AMD EPYC).", "r²SCAN single point, 6 runs (77 to 80 atoms): 6 to 10 s each on 16 vCPUs (AMD EPYC).", "HSE06 single point, 6 runs (77 to 80 atoms): 12 to 27 s each on 16 vCPUs (AMD EPYC, Intel Xeon)."]}